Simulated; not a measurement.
{"formula": "Nb5W4Mn", "space_group": "P4/mmm", "property": "plasma frequency and Fermi velocity", "method": {"name": "r²SCAN", "program": "The DFT code and BoltzTraP2 26.3.1", "known_error": "In our tests on 28 metals, its plasma frequencies missed the measured ones by 13% in the median and were mostly too high, most of all in the magnets Fe and FeSn, at 1.7 and 2.6 times the measured."}, "notes": ["BoltzTraP2 interpolated the bands from 814 irreducible k-points. The sums over the Fermi surface are at 300 K, without spin–orbit coupling. The plasma frequency is Drude's, unscreened. All electrons are taken to have one mean free path λ, which isn't calculated. Correlations that make electrons heavier are left out.", "These are the figures of the magnetic order that is given, and can change much with that order.", "The remaining notes are on the crystal's structure and ground state.", "r²SCAN can give a metal moments that are too large, or that the real one lacks, and can choose the wrong order."], "values": {"plasma_frequency_eV": 6.05, "rms_fermi_velocity_1e5_m_per_s": 6.08, "resistivity_times_mean_free_path_1e-16_ohm_m2": 9.0, "lowest_plasma_frequency_eV": 4.92, "highest_plasma_frequency_eV": 6.55, "resistivity_times_mean_free_path_along_best_axis_1e-16_ohm_m2": 7.7, "resistivity_times_mean_free_path_along_worst_axis_1e-16_ohm_m2": 13.6, "spin_polarisation_of_current_percent": -16}, "structure": {"cell": {"a": 3.216, "c": 16.013}, "sites": [["Nb", "1a", 0, 0, 0], ["Nb", "2g", 0, 0, 0.2026], ["Nb", "2g", 0, 0, 0.4031], ["W", "2h", 0.5, 0.5, 0.101], ["W", "2h", 0.5, 0.5, 0.3038], ["Mn", "1d", 0.5, 0.5, 0.5]], "relaxed_in": "r²SCAN", "starting_structure": "a guess, made by putting other elements into a known structure and scaling its cell"}, "ground_state": {"method": "r²SCAN", "program": "dft", "energy_above_hull_meV_per_atom": 50, "magnetic_order": "ferrimagnetic"}, "notes_on_the_results": {"notes": ["The plasma frequency is 6.55 eV in the ab plane and 4.92 along c, with a root mean square of 6.05.", "The resistivity times λ is 7.70 × 10⁻¹⁶ Ω m² in the ab plane and 13.6 along c, with a harmonic mean of 9.00.", "The mean plasma frequency is 3.93 eV for the majority spin and 4.60 eV for the minority spin, which add in squares. In these sums the two spins have 0.26 and 0.37 states per eV and atom, with root-mean-square velocities of 6.13 and 6.04 × 10⁵ m/s. With one relaxation time, the current's spin polarisation is 16%, in favour of the minority spin."]}, "run_times": {"this_property": ["r²SCAN single point with band energies, 8 runs (10 atoms, 512 k-points, spin-polarised): from 15 s (bands at 56 k-points) to 37 s (bands at 320 k-points) on 16 vCPUs (AMD EPYC), summing to 3.2 min.", "BoltzTraP2, band interpolation and Boltzmann transport, 4 runs (10 atoms, 28 bands): from 9 s (56 irreducible k-points) to 21 s (814 irreducible k-points) on 4 vCPUs (AMD EPYC), summing to 54 s.", "Together these used 55 vCPU-minutes."]}}